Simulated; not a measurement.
{"series": "Adsorption of the hydrides of C, N, O and F on θ-TaN(0001), with a full layer of NH in the places of the next N", "what_changes": "the element", "about": "These values are gathered from the members' own records, and the series may have further members that aren't given here. A pair of members is compared in the methods that have both. The methods disagree on it if two put it in opposite orders, each by more than any stated margin, and it's otherwise too close to tell if one is within that margin. Signs are counted likewise. A percentage is null where the mean size is within the margin. Agreement between methods doesn't show that they're right.", "quantities": [{"quantity": "adsorption energy, in eV", "methods_and_checks": ["Plane-wave PAW DFT, with one adsorbate in a periodic slab's cell. A learned potential proposed the poses, r²SCAN+rVV10 relaxed the best, and the other functionals took its lowest structure, which they relaxed again on metals and left as it was elsewhere, so another form may be lower in them. Each value is for the lowest structure found in which the adsorbate stays whole, counted from the clean slab and the free adsorbate, and is negative for binding. A member that reacted in every start, or in effect in its lowest structure, is missing. Reactions weren't searched for and no barrier was calculated, so a member with no remark on a lower product may be only metastable too. Members can also differ in their cell, as each one's coverage shows, and unlike surfaces in their slab's thickness and in how fully they're ended."], "members": [{"member": "CH4", "note": "1.1 per nm²; no bond to the surface; its class is unchecked against measurements", "r²SCAN+rVV10": -0.15, "rev-vdW-DF2": -0.13, "vdW-DF2": -0.15}, {"member": "NH3", "note": "1.1 per nm²; hydrogen-bonded; its class is unchecked against measurements", "r²SCAN+rVV10": -0.23, "rev-vdW-DF2": -0.19, "vdW-DF2": -0.2}, {"member": "H2O", "note": "1.1 per nm²; hydrogen-bonded; its class is unchecked against measurements", "r²SCAN+rVV10": -0.32, "rev-vdW-DF2": -0.24, "vdW-DF2": -0.23}, {"member": "HF", "note": "1.1 per nm²; H partly bonded to the surface's Ta at 2.68 Å, hydrogen-bonded; its class is unchecked against measurements", "r²SCAN+rVV10": -0.48, "rev-vdW-DF2": -0.39, "vdW-DF2": -0.32}], "agreement": {"margin": 0.05, "all methods": {"on_each_member's_sign": {"agree": 4, "disagree": 0}, "on_each_pair's_order": {"agree": 4, "disagree": 0, "too_close_to_tell": 2}}, "rev-vdW-DF2 against r²SCAN+rVV10": {"on_each_member's_sign": {"agree": 4, "disagree": 0}, "on_each_pair's_order": {"agree": 5, "disagree": 0, "too_close_to_tell": 1}, "mean_difference": 0.0575, "mean_absolute_difference_as_percent_of_the_mean_size": 19.5, "mean_absolute_difference_in_changes_between_members_as_percent_of_their_mean_size": 23.1}, "vdW-DF2 against r²SCAN+rVV10": {"on_each_member's_sign": {"agree": 4, "disagree": 0}, "on_each_pair's_order": {"agree": 4, "disagree": 0, "too_close_to_tell": 2}, "mean_difference": 0.07, "mean_absolute_difference_as_percent_of_the_mean_size": 23.7, "mean_absolute_difference_in_changes_between_members_as_percent_of_their_mean_size": 50.0}}}]}